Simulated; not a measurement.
{"formula": "K2HAt", "space_group": "Pnma", "property": "Bader charges", "method": {"name": "r²SCAN+rVV10, with Bader's analysis of the density", "program": "our DFT code", "known_error": "In our tests on over 100 crystals, our DFT code's and VASP's mean charges of an element differed by 0.01 e in the median, and by about 0.3 e at most, in perchlorates, where our DFT code's match a calculation with all the electrons."}, "notes": ["A Bader charge is not an oxidation state: in a salt it's usually smaller, and in an alloy it also counts how the atoms share the space.", "Our own script averages the atoms' charges, and gives any maximum of the density on a bond between two like atoms of a non-metal or metalloid to those atoms.", "The values leave out spin–orbit coupling.", "The remaining notes are on the crystal's structure and ground state.", "Nearly all the compounds of At from which the hull is built are copies of like elements' compounds, so a missing competing phase is likelier than usual.", "Spin–orbit coupling, left out unless a result names it, is strong in At. In our r²SCAN tests it raised four astatides' formation energies by 0.2 eV per At atom, lowered KAtF₄'s by as much, and narrowed the astatides' gaps by up to 0.9 eV.", "The gap in r²SCAN+rVV10 is typically 20 to 30% too narrow, by our tests.", "With spin–orbit coupling a gap in r²SCAN+rVV10 is usually too narrow, so it needn't be nearer the real one than the gap without."], "structure": {"cell": {"a": 7.732, "b": 5.162, "c": 12.972}, "sites": [["K", "4c", 0.1337, 0.25, 0.229], ["K", "4c", 0.1506, 0.25, 0.5489], ["H", "4c", 0.423, 0.25, 0.1117], ["At", "4c", 0.1366, 0.25, 0.8708]], "relaxed_in": "r²SCAN+rVV10", "starting_structure": "a guess, made by putting other elements into another crystal's structure, with its cell estimated from like compounds, by learned potentials and a fit to DFT's volumes"}, "values": {"mean_charges_e": {"K": 0.8, "H": -0.77, "At": -0.82}, "mean_basin_volumes_Å3": {"K": 23.2, "H": 18.9, "At": 64.2}}, "ground_state": {"method": "r²SCAN+rVV10", "program": "our DFT code", "energy_above_hull_meV_per_atom": 19, "magnetic_order": "none"}, "run_times": {"this_property": ["Our DFT code, r²SCAN+rVV10 single point with Bader charges (16 atoms, 105 k-points): 7 s on 16 vCPUs (AMD EPYC)."]}}